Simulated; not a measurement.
{"series": "Ordered monolayers: R–SH → RS* + H*; bare tetragonal SrTiO₃(001), TiO₂-ended; 3.30 molecules per nm²", "what_changes": "the tail", "about": "These values are gathered from the members' own records, and the series may have further members that aren't given here. A pair of members is compared in the methods that have both. The methods disagree on it if two put it in opposite orders, each by more than any stated margin, and it's otherwise too close to tell if one is within that margin. Signs are counted likewise. A percentage is null where the mean size is within the margin. Agreement between methods doesn't show that they're right.", "quantities": [{"quantity": "the energy of the equation, per molecule, in eV", "methods_and_checks": ["Plane-wave PAW DFT in VASP 6.6.1, at 0 K with no vibrations. rev-vdW-DF2 relaxed the structures, and r²SCAN+rVV10, optB88-vdW and BEEF-vdW are single points on those. These calculations missed our marks against measured monolayers, as their changes of work function are off by 69 to 87%, mostly too negative, and their energies are unchecked. A second, harder search of 55 random layers found a packing over 0.1 eV lower for 3 of them, by up to 0.3 eV (16%). It moved their changes of work function, which depend strongly on the packing, by about 0.14 eV (12%) on average, and by up to 1.6 eV."], "members": [{"member": "R = butyl", "rev-vdW-DF2": -1.29, "r²SCAN+rVV10": -1.47, "optB88-vdW": -1.48, "BEEF-vdW": -1.03}, {"member": "R = phenyl", "rev-vdW-DF2": -1.43, "r²SCAN+rVV10": -1.69, "optB88-vdW": -1.63, "BEEF-vdW": -0.91}, {"member": "R = octyl", "rev-vdW-DF2": -1.6, "r²SCAN+rVV10": -1.74, "optB88-vdW": -1.93, "BEEF-vdW": -1.37}, {"member": "R = 1H,1H,2H,2H-perfluorodecyl", "rev-vdW-DF2": -1.65, "r²SCAN+rVV10": -1.99, "optB88-vdW": -2.25, "BEEF-vdW": -1.63}, {"member": "R = dodecyl", "rev-vdW-DF2": -1.89, "r²SCAN+rVV10": -2.03, "optB88-vdW": -2.36, "BEEF-vdW": -1.62}, {"member": "R = octadecyl", "rev-vdW-DF2": -2.5, "r²SCAN+rVV10": -2.69, "optB88-vdW": -3.19, "BEEF-vdW": -1.88}], "agreement": {"margin": 0.1, "all methods": {"on_each_member's_sign": {"agree": 6, "disagree": 0}, "on_each_pair's_order": {"agree": 11, "disagree": 1, "too_close_to_tell": 3}}, "r²SCAN+rVV10 against rev-vdW-DF2": {"on_each_member's_sign": {"agree": 6, "disagree": 0}, "on_each_pair's_order": {"agree": 12, "disagree": 0, "too_close_to_tell": 3}, "mean_difference": -0.208, "mean_absolute_difference_as_percent_of_the_mean_size": 12.1, "mean_absolute_difference_in_changes_between_members_as_percent_of_their_mean_size": 18.3}, "optB88-vdW against rev-vdW-DF2": {"on_each_member's_sign": {"agree": 6, "disagree": 0}, "on_each_pair's_order": {"agree": 14, "disagree": 0, "too_close_to_tell": 1}, "mean_difference": -0.413, "mean_absolute_difference_as_percent_of_the_mean_size": 23.9, "mean_absolute_difference_in_changes_between_members_as_percent_of_their_mean_size": 51.3}, "BEEF-vdW against rev-vdW-DF2": {"on_each_member's_sign": {"agree": 6, "disagree": 0}, "on_each_pair's_order": {"agree": 12, "disagree": 1, "too_close_to_tell": 2}, "mean_difference": 0.32, "mean_absolute_difference_as_percent_of_the_mean_size": 18.5, "mean_absolute_difference_in_changes_between_members_as_percent_of_their_mean_size": 51.9}}}, {"quantity": "the change of work function, in eV", "methods_and_checks": ["Plane-wave PAW DFT in VASP 6.6.1, at 0 K with no vibrations. rev-vdW-DF2 relaxed the structures, and r²SCAN+rVV10, optB88-vdW and BEEF-vdW are single points on those. These calculations missed our marks against measured monolayers, as their changes of work function are off by 69 to 87%, mostly too negative, and their energies are unchecked. A second, harder search of 55 random layers found a packing over 0.1 eV lower for 3 of them, by up to 0.3 eV (16%). It moved their changes of work function, which depend strongly on the packing, by about 0.14 eV (12%) on average, and by up to 1.6 eV."], "members": [{"member": "R = butyl", "rev-vdW-DF2": 0.27, "r²SCAN+rVV10": 0.42, "optB88-vdW": 0.27, "BEEF-vdW": 0.34}, {"member": "R = phenyl", "rev-vdW-DF2": -0.01, "r²SCAN+rVV10": 0.13, "optB88-vdW": -0.01, "BEEF-vdW": 0.05}, {"member": "R = octyl", "rev-vdW-DF2": 0.29, "r²SCAN+rVV10": 0.45, "optB88-vdW": 0.3, "BEEF-vdW": 0.35}, {"member": "R = 1H,1H,2H,2H-perfluorodecyl", "rev-vdW-DF2": 1.19, "r²SCAN+rVV10": 1.36, "optB88-vdW": 1.19, "BEEF-vdW": 1.25}, {"member": "R = dodecyl", "rev-vdW-DF2": 0.2, "r²SCAN+rVV10": 0.36, "optB88-vdW": 0.21, "BEEF-vdW": 0.26}, {"member": "R = octadecyl", "rev-vdW-DF2": 0.17, "r²SCAN+rVV10": 0.32, "optB88-vdW": 0.17, "BEEF-vdW": 0.23}], "agreement": {"margin": 0.3, "all methods": {"on_each_member's_sign": {"agree": 1, "disagree": 0, "too_close_to_tell": 5}, "on_each_pair's_order": {"agree": 5, "disagree": 0, "too_close_to_tell": 10}}, "r²SCAN+rVV10 against rev-vdW-DF2": {"on_each_member's_sign": {"agree": 1, "disagree": 0, "too_close_to_tell": 5}, "on_each_pair's_order": {"agree": 5, "disagree": 0, "too_close_to_tell": 10}, "mean_difference": 0.155, "mean_absolute_difference_as_percent_of_the_mean_size": 43.7, "mean_absolute_difference_in_changes_between_members_as_percent_of_their_mean_size": 3.0}, "optB88-vdW against rev-vdW-DF2": {"on_each_member's_sign": {"agree": 1, "disagree": 0, "too_close_to_tell": 5}, "on_each_pair's_order": {"agree": 5, "disagree": 0, "too_close_to_tell": 10}, "mean_difference": 0.00333, "mean_absolute_difference_as_percent_of_the_mean_size": 0.9, "mean_absolute_difference_in_changes_between_members_as_percent_of_their_mean_size": 1.2}, "BEEF-vdW against rev-vdW-DF2": {"on_each_member's_sign": {"agree": 1, "disagree": 0, "too_close_to_tell": 5}, "on_each_pair's_order": {"agree": 5, "disagree": 0, "too_close_to_tell": 10}, "mean_difference": 0.0617, "mean_absolute_difference_as_percent_of_the_mean_size": 17.4, "mean_absolute_difference_in_changes_between_members_as_percent_of_their_mean_size": 0.8}}}]}